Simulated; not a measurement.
{"material": "amorphous Ge₂₂Ga₁₂Si₈Se₃₈.₃S₁₉.₇", "family": "chalcogenide glasses", "design": {"Ge": 22, "As": 0, "Sb": 0, "Si": 8, "Ga": 12, "chalcogens": {"Se": 66, "S": 34}}, "nominal_atomic_percent": {"Ge": 22, "Ga": 12, "Si": 8, "Se": 38.28, "S": 19.72}, "method": "One small cell of this glass, which a learned potential quenched from the melt. r²SCAN-D3 in the DFT code relaxed the atoms without spin, in a cell whose volume the potential had set, and HSE06 was run on the result. A gap lies between a cell's highest filled and lowest empty levels at Γ. The gap without tail states leaves about four orbitals per hundred atoms out of each band. The formation energy is from the elements' crystals, with no correction. The quench is many orders of magnitude faster than any real melt's, and the glass has no hydrogen or pores, so a deposited film may be denser or lighter. This composition may crystallise or unmix when it is really melted. In tests r²SCAN-D3 lowered the potential's resting cells by 20 to 75 meV/atom, so the potential's structures are approximate.", "check_against_measurements": "None of these values has been checked against measurements.", "atoms_in_the_cell": {"Ga": 10, "Ge": 18, "S": 16, "Se": 31, "Si": 7}, "shows_crystalline_order": false, "formation_energy_ev_per_atom": -0.369, "r2scan_gap_ev": 1.343, "r2scan_gap_without_tail_states_ev": 1.957, "hse06_gap_ev": 1.758, "hse06_gap_without_tail_states_ev": 2.436, "relaxation": {"converged": true, "steps": 22, "energy_change_ev": -3.103, "largest_force_left_ev_per_angstrom": 0.052}, "structure_from_the_learned_potential": {"cubic_cell_side_angstrom": 12.989, "positions_angstrom": {"Ga": [[11.522, 4.251, 8.38], [7.463, 3.164, 0.044], [0.728, 3.331, 3.766], [4.339, 2.785, 2.092], [6.539, 6.114, 3.681], [12.825, 10.562, 6.206], [5.791, 4.658, 9.663], [2.405, 8.764, 12.917], [6.878, 11.461, 10.531], [1.763, 2.632, 9.255]], "Ge": [[0.371, 10.843, 2.366], [11.119, 9.95, 1.725], [7.979, 10.321, 0.354], [11.764, 7.486, 1.262], [1.337, 11.5, 7.953], [3.437, 9.987, 8.004], [8.104, 9.154, 6.478], [4.753, 6.737, 6.872], [7.95, 1.415, 3.944], [4.314, 10.579, 1.893], [12.722, 9.214, 10.259], [3.532, 9.134, 4.417], [9.517, 11.183, 3.56], [9.638, 9.586, 10.218], [10.206, 0.618, 10.375], [4.426, 0.865, 8.458], [6.405, 11.74, 6.498], [8.506, 6.215, 12.428]], "S": [[9.825, 8.323, 5.15], [2.414, 4.866, 12.035], [0.729, 1.789, 11.109], [10.975, 5.337, 6.429], [2.856, 7.872, 6.501], [10.334, 2.107, 8.369], [10.15, 4.843, 10.137], [2.042, 10.913, 0.791], [6.247, 7.705, 5.427], [7.109, 12.289, 12.599], [12.084, 6.268, 12.265], [11.301, 6.102, 3.057], [10.937, 11.922, 5.446], [2.976, 2.39, 3.993], [7.365, 4.019, 8.162], [6.017, 1.049, 6.955]], "Se": [[1.316, 7.25, 1.63], [7.963, 1.849, 10.945], [0.118, 11.65, 9.993], [4.205, 2.759, 9.927], [4.735, 8.674, 0.517], [0.88, 9.425, 4.265], [3.378, 1.561, 0.307], [7.928, 7.2, 1.909], [6.533, 1.775, 1.833], [2.159, 0.867, 7.503], [3.969, 11.202, 5.805], [7.34, 9.08, 11.127], [1.382, 5.412, 4.747], [8.264, 4.591, 4.332], [0.683, 0.049, 3.195], [10.401, 10.9, 12.642], [4.749, 4.416, 6.295], [9.592, 4.118, 0.721], [8.744, 7.591, 8.313], [8.843, 11.804, 9.116], [0.191, 3.478, 1.281], [6.256, 5.064, 12.117], [9.94, 0.489, 2.488], [4.596, 11.9, 9.855], [5.068, 6.883, 9.172], [7.08, 11.982, 4.059], [4.498, 5.232, 2.581], [12.442, 8.446, 7.656], [11.836, 2.511, 5.002], [0.858, 4.632, 8.49], [2.043, 8.398, 10.6]], "Si": [[0.79, 5.478, 0.225], [10.541, 7.344, 6.91], [11.627, 0.474, 4.073], [9.341, 5.499, 2.555], [8.878, 3.32, 9.429], [3.389, 4.469, 4.489], [1.733, 2.899, 12.593]]}}, "structure_relaxed_by_dft": {"cubic_cell_side_angstrom": 12.989, "positions_angstrom": {"Ga": [[11.497, 4.1, 8.395], [7.724, 3.532, 12.809], [0.816, 3.319, 3.561], [4.604, 2.936, 2.038], [6.581, 6.201, 3.673], [12.935, 10.605, 6.269], [5.972, 4.76, 9.666], [2.293, 8.713, 12.703], [6.832, 11.435, 10.746], [1.811, 2.592, 9.36]], "Ge": [[0.331, 10.791, 2.347], [11.04, 10.053, 1.843], [7.967, 10.539, 0.567], [11.518, 7.651, 1.389], [1.399, 11.462, 8.087], [3.548, 10.029, 8.261], [7.716, 8.841, 7.159], [4.626, 6.708, 6.762], [7.917, 1.404, 4.0], [4.195, 10.354, 1.808], [12.543, 9.147, 10.224], [3.409, 9.147, 4.542], [9.351, 10.984, 3.67], [9.603, 9.572, 10.419], [10.334, 0.429, 10.222], [4.482, 0.82, 8.403], [6.32, 11.7, 6.091], [10.328, 6.583, 12.353]], "S": [[9.502, 8.526, 5.694], [2.61, 4.802, 12.183], [0.834, 1.747, 11.217], [10.889, 5.41, 6.593], [2.73, 7.734, 6.306], [10.206, 1.925, 8.141], [10.222, 4.395, 10.245], [1.978, 10.785, 0.766], [6.03, 7.742, 5.3], [6.705, 12.297, 12.795], [12.421, 5.935, 11.496], [11.16, 6.466, 3.294], [11.078, 11.853, 5.469], [3.091, 2.473, 3.886], [7.383, 3.959, 8.108], [5.958, 0.965, 6.823]], "Se": [[1.031, 7.26, 1.408], [7.993, 1.803, 11.045], [12.81, 11.622, 9.878], [4.255, 2.761, 9.788], [4.528, 8.422, 0.454], [0.783, 9.375, 4.275], [3.608, 1.559, 0.378], [7.811, 7.331, 1.957], [6.85, 2.164, 1.731], [2.156, 0.804, 7.604], [3.84, 11.194, 5.882], [7.329, 9.142, 11.436], [1.28, 5.403, 4.574], [8.252, 4.671, 4.357], [0.698, 0.029, 3.039], [10.41, 11.034, 12.732], [4.649, 4.402, 6.239], [9.836, 4.423, 0.775], [8.942, 7.41, 8.863], [8.677, 11.764, 9.173], [0.174, 3.433, 1.136], [6.354, 5.241, 11.957], [9.914, 0.307, 2.623], [4.546, 11.873, 9.817], [5.079, 6.909, 9.035], [6.558, 12.358, 3.713], [4.464, 5.382, 2.563], [12.489, 8.492, 7.666], [12.035, 2.449, 4.913], [0.836, 4.37, 8.25], [1.978, 8.478, 10.409]], "Si": [[0.762, 5.471, 0.004], [10.483, 7.38, 7.199], [11.71, 0.386, 4.072], [9.27, 5.734, 2.648], [8.838, 3.107, 9.347], [3.328, 4.542, 4.433], [1.926, 2.81, 12.654]]}}, "run_times": ["a learned potential's quench at 0.5 K/ps in LAMMPS, 4 melts to a run, 4 runs (400 atoms): 7,208 to 7,496 s each on 4 vCPUs (AMD EPYC).", "a learned potential's quench of 6 small cells in LAMMPS (81 atoms): 258 s on 4 vCPUs (AMD EPYC).", "r²SCAN-D3 relaxation, 6 runs (81 to 83 atoms): 94 to 303 s each on 16 vCPUs (Intel Xeon).", "r²SCAN-D3 single point, 6 runs (81 to 83 atoms): 13 to 29 s each on 16 vCPUs (Intel Xeon).", "HSE06 single point, 6 runs (81 to 83 atoms): 193 to 297 s each on 16 vCPUs (Intel Xeon)."]}